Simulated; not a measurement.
{"title": "Diffusion of Mg through Ta₂C, as an interstitial", "series": ["Guests in Ta₂C, between the sites", "Mg in conducting carbides, between the sites"], "method": "Plane-wave PAW DFT in our DFT code, in a neutral periodic cell of the ideal crystal, of fixed size, at 0 K, with no zero-point energy or spin–orbit coupling. The learned potential PET-OMat-S 1.0 proposed starting structures, and gives none of the values. r²SCAN relaxed them with quicker settings: a 2×2×2 k-mesh, a smearing of 0.2 eV, coarser grids, larger cores for a host's late metals, and plane waves that fade out around 390 eV. r²SCAN's energies are single points at those structures, on a 6×6×6 mesh (interpolated from a coarser one) with that cutoff at 390 eV and a search for lower electronic and magnetic states, and are extrapolated from a smearing of 0.1 eV to none. PBEsol, RPBE and optB86b-vdW gave single points on the coarse mesh, with spin only where r²SCAN has moments and with those structures stretched to each one's own lattice, and take r²SCAN's correction for the mesh. Tantalum has 13 valence electrons.", "search": "The potential found 13 forms and tried 82 paths between them. r²SCAN then made 22 relaxations, screened the saddles that could matter by single points, and made 15 climbing-image elastic bands, from bent starts. No saddle's vibrations were calculated. The search lets the guest push out a host atom that stays near, but adds no other defect to the ideal crystal. This is diffusion through the perfect lattice, while in a real film grain boundaries are often much faster.", "definitions": "The migration barrier is the highest saddle of the lowest path found on which the guest can travel without end, over the defect's lowest form. The highest saddle over the guest's own element is the solution energy plus the barrier. The guest comes from hexagonal close-packed Mg. The host's formation energy takes its carbon from diamond. A relaxation volume is by how much the defect would swell the crystal at a fixed shape (which the bulk modulus also assumes), and directions are on the conventional cell's three axes.", "known_errors": "Interstitials' barriers in compounds haven't been checked against measurements. In tests, a final mesh 1.6 times as dense moved 9 barriers by 0.01 eV on average (0.4% of their size, and 0.03 eV at most), and 21 vacancies' formation energies by 0.03 eV on average (1.4% of their size, and 0.13 eV at most). Cells of twice the size moved 14 barriers by 0.09 eV on average (3.0% of their size, and 0.39 eV at most), and 12 vacancies' formation energies by 0.07 eV on average (2.3% of their size, and 0.29 eV at most). VASP in our DFT code's place moved 7 barriers by 0.01 eV on average (0.3% of their size, and 0.02 eV at most), and 4 vacancies' formation energies by 0.01 eV on average (0.3% of their size, and 0.02 eV at most). The search can miss a lower path or form. Of 53 routes that a test searched again, twice as hard and with other potentials, 4 ended with a saddle or a resting form over 0.1 eV lower, and 2 with one that much higher, by up to 23% of the barrier. ", "host": {"name": "Ta₂C", "structure": "anti-CdI₂ type", "space_group": "P-3m1 (164)", "r²SCAN lattice constants, Å": [3.11, 3.11, 4.942], "r²SCAN bulk modulus, GPa": 270, "supercell": "108 sites, at least 11.85 Å from their images", "formation energy, eV per atom": {"r²SCAN": -0.73, "PBEsol": -0.67, "RPBE": -0.66, "optB86b-vdW": -0.66}, "r²SCAN mean Bader charges, e": {"Ta": 1.0, "C": -2.01}, "r²SCAN chemical potentials, in eV from the pure elements'": {"Ta-rich": {"Ta": 0.0, "C": -2.19}, "C-rich": {"Ta": -1.1, "C": 0.0}}}, "values": {"migration barrier, eV": {"r²SCAN": 3.2, "PBEsol": 3.21, "RPBE": 3.1, "optB86b-vdW": 3.09}, "solution energy, eV": {"r²SCAN": 7.32, "PBEsol": 6.94, "RPBE": 7.03, "optB86b-vdW": 6.93}, "highest saddle over the guest's own element, eV": {"r²SCAN": 10.52, "PBEsol": 10.14, "RPBE": 10.14, "optB86b-vdW": 10.02}, "directions": "That barrier is for travel within the (0 0 1) plane or any equivalent.", "migration barrier in all three dimensions (an upper bound), eV": {"r²SCAN": 4.58, "PBEsol": 4.58, "RPBE": 4.31, "optB86b-vdW": 4.44}, "agreement": "r²SCAN, PBEsol, RPBE and optB86b-vdW put the migration barrier from 3.09 to 3.21 eV, a spread of 4% of r²SCAN's value."}, "rates": {"about": "Each is log₁₀ of a rate in s⁻¹, as ν exp(−E/kT) with that functional's energy. ν is 8.1 THz, the frequency in a sine-shaped well of the limiting hop's r²SCAN height, length and mass. That leaves out the entropy and the number of equivalent hops, which can add two or more decades, and an error of 0.1 eV is 0.75 decades at 400 °C.", "one interstitial's passages over the highest saddle": {"100 °C": {"r²SCAN": -30.3, "PBEsol": -30.4, "RPBE": -29.0, "optB86b-vdW": -28.9}, "400 °C": {"r²SCAN": -11.0, "PBEsol": -11.1, "RPBE": -10.3, "optB86b-vdW": -10.2}, "800 °C": {"r²SCAN": -2.1, "PBEsol": -2.2, "RPBE": -1.7, "optB86b-vdW": -1.6}}}, "the lowest form, in r²SCAN": {"form": "The guest lies off the sites, 2.17 Å from the nearest.", "guest's nearest atoms' distances, Å": {"Ta": [2.39, 2.39, 2.39, 2.39, 2.39, 2.39], "C": [2.45, 2.45]}, "guest's Bader charge, e": 1.37, "guest's Bader volume, Å³": 4.5, "guest's moment, μB": 0.0, "relaxation volume, Å³": 17.8, "atoms around the guest (x y z from it, Å)": "Ta -1.71 -0.98 -1.35; Ta 0.00 1.97 -1.35; Ta -1.71 0.98 1.35; Ta 0.00 -1.97 1.35; Ta 1.71 -0.98 -1.35; Ta 1.71 0.98 1.35; C 0.00 0.00 -2.45; C 0.00 0.00 2.45"}, "the highest saddle, in r²SCAN": {"on a hop in which": "the guest moves 3.11 Å", "guest's nearest atoms' distances, Å": {"Ta": [2.22, 2.27, 2.27, 2.45, 2.7], "C": [2.23, 2.23, 2.35]}, "guest's Bader charge, e": 1.34, "guest's Bader volume, Å³": 5.0, "guest's moment, μB": 0.0, "relaxation volume, Å³": 19.0, "atoms around the guest (x y z from it, Å)": "Ta 1.92 1.11 -0.22; C -0.07 1.73 -1.41; C 1.46 -0.93 -1.41; Ta -2.02 1.02 -0.23; Ta -0.13 -2.26 -0.23; C -1.63 -0.94 -1.41; Ta -0.10 -0.06 2.45; Ta -0.08 -0.05 -2.70"}, "path": {"about": "Energies here are r²SCAN's with the quicker settings, over form A, which is the lowest with the final ones. These hops can be repeated without end, and each round advances the guest by 3.11 Å along [0 1 0] on average.", "forms": {"A": {"energy, eV": 0.0, "form": "The guest lies off the sites, 2.17 Å from the nearest."}}, "hops": [{"from": "A", "to": "A", "in which": "the guest moves 3.11 Å", "top, eV": 3.2}]}, "run_times": ["r²SCAN relaxation of the perfect supercell, in our DFT code (108 atoms): 64 s on 16 vCPUs (AMD EPYC).", "r²SCAN single points at the full cutoff, on the fine mesh with a search for lower electronic states, and on the coarse mesh, in our DFT code (108 atoms): 641 s on 16 vCPUs (AMD EPYC).", "single points in PBEsol, RPBE, optB86b-vdW, in our DFT code (108 atoms): 114 s on 8 vCPUs (AMD EPYC).", "relaxations of a reference crystal or molecule in each functional, in our DFT code, 8 runs (1 to 8 atoms): 4 to 23 s each on 8 vCPUs (AMD EPYC).", "a search for forms and paths with the learned potential PET-OMat-S 1.0, which only proposes structures (109 atoms): 972 s on 8 vCPUs (Intel Xeon).", "a stretch of the search for the lowest path, which is many r²SCAN relaxations and elastic bands, in our DFT code (109 atoms): 426 s on one H100.", "r²SCAN single points at the full cutoff, on the fine mesh with a search for lower electronic states, and on the coarse mesh, in our DFT code, 5 runs (109 atoms): 29 to 38 s each on one H100.", "single points in PBEsol, RPBE, optB86b-vdW, in our DFT code (109 atoms): 27 s on one H100."]}